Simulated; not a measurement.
{"formula": "Ta2PdSe7", "space_group": "C2/m", "property": "Bader charges", "method": {"name": "r²SCAN+rVV10, with Bader's analysis of the density", "program": "our DFT code", "known_error": "In our tests on over 100 crystals, our DFT code's and VASP's mean charges of an element differed by 0.01 e in the median, and by about 0.3 e at most, in perchlorates, where our DFT code's match a calculation with all the electrons."}, "notes": ["Sites are numbered by element in the order of the structure's list, and are given only where an element's atoms differ by 0.05 e or more.", "A Bader charge is not an oxidation state: in a salt it's usually smaller, and in an alloy it also counts how the atoms share the space.", "Our own script averages the atoms' charges, and gives any maximum of the density on a bond between two like atoms of a non-metal or metalloid to those atoms.", "Electrons between the atoms, as in an electride, count as an atom's unless the density has a maximum there.", "The values leave out spin–orbit coupling."], "structure": {"cell": {"a": 14.107, "b": 3.54, "c": 18.972, "beta": 109.07}, "sites": [["Pd", "4i", 0.1888, 0, 0.2118], ["Ta", "4i", 0.2702, 0, 0.9087], ["Ta", "4i", 0.3476, 0, 0.6003], ["Se", "4i", 0.0248, 0, 0.419], ["Se", "4i", 0.0677, 0, 0.2965], ["Se", "4i", 0.1412, 0, 0.9895], ["Se", "4i", 0.2349, 0, 0.6938], ["Se", "4i", 0.2991, 0, 0.4481], ["Se", "4i", 0.3481, 0, 0.1694], ["Se", "4i", 0.422, 0, 0.8705]], "relaxed_in": "r²SCAN+rVV10", "starting_structure": "a guess, made by putting other elements into another crystal's structure, and relaxing or resizing it with learned potentials"}, "values": {"mean_charges_e": {"Pd": 0.13, "Ta": 1.85, "Se": -0.55}, "charges_of_unlike_sites_e": {"Se1": -0.52, "Se2": -0.38, "Se3": -0.82, "Se4": -0.26, "Se5": -0.73, "Se6": -0.68, "Se7": -0.44}, "mean_basin_volumes_Å3": {"Pd": 15.8, "Ta": 12.8, "Se": 26.1}}, "ground_state": {"method": "r²SCAN+rVV10", "program": "our DFT code", "energy_above_hull_meV_per_atom": 9, "magnetic_order": "none"}, "run_times": {"this_property": ["Our DFT code, r²SCAN+rVV10 single point with Bader charges (20 atoms, 216 k-points): 35 s on 16 vCPUs (AMD EPYC)."]}}